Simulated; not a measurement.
{"series": "Guests in Pd₂Si, on the Si site", "what_changes": "the guest", "about": "These values are gathered from the members' own records, and the series may have further members that aren't given here. A pair of members is compared in the methods that have both. The methods disagree on it if two put it in opposite orders, each by more than any stated margin, and it's otherwise too close to tell if one is within that margin. Signs are counted likewise. A percentage is null where the mean size is within the margin. Agreement between methods doesn't show that they're right.", "quantities": [{"quantity": "the solution energy from the guest's element, with the replaced atom going to its own pure element, in eV", "methods_and_checks": ["Calculated in the DFT code at 0 K, at r²SCAN's structures, which began from a learned potential's search. The other methods are single points. These solution energies haven't been checked against measurements."], "members": [{"member": "Li", "r²SCAN": 0.64, "PBEsol": 1.11, "RPBE": 0.52, "optB86b-vdW": 0.77}, {"member": "Be", "r²SCAN": 0.73, "PBEsol": 0.95, "RPBE": 0.65, "optB86b-vdW": 0.72}, {"member": "Na", "r²SCAN": 1.73, "PBEsol": 2.42, "RPBE": 1.73, "optB86b-vdW": 1.95}, {"member": "Mg", "r²SCAN": 0.19, "PBEsol": 0.59, "RPBE": 0.12, "optB86b-vdW": 0.24}, {"member": "Al", "r²SCAN": -0.47, "PBEsol": -0.22, "RPBE": -0.47, "optB86b-vdW": -0.45}, {"member": "K", "r²SCAN": 3.35, "PBEsol": 4.18, "RPBE": 3.42, "optB86b-vdW": 3.54}, {"member": "Ca", "r²SCAN": 0.77, "PBEsol": 1.35, "RPBE": 0.82, "optB86b-vdW": 0.83}, {"member": "Sc", "r²SCAN": -0.35, "PBEsol": 0.07, "RPBE": -0.28, "optB86b-vdW": -0.28}, {"member": "Ti", "r²SCAN": 0.53, "PBEsol": 0.8, "RPBE": 0.53, "optB86b-vdW": 0.53}, {"member": "Cr", "r²SCAN": 2.05, "PBEsol": 2.98, "RPBE": 2.13, "optB86b-vdW": 2.54}, {"member": "Mn", "r²SCAN": 0.85, "PBEsol": 2.09, "RPBE": 1.19, "optB86b-vdW": 1.63}, {"member": "Fe", "r²SCAN": 1.9, "PBEsol": 2.55, "RPBE": 1.93, "optB86b-vdW": 2.19}, {"member": "Co", "r²SCAN": 2.05, "PBEsol": 3.01, "RPBE": 2.24, "optB86b-vdW": 2.62}, {"member": "Ni", "r²SCAN": 2.01, "PBEsol": 2.55, "RPBE": 1.88, "optB86b-vdW": 2.16}, {"member": "Cu", "r²SCAN": 1.54, "PBEsol": 2.04, "RPBE": 1.43, "optB86b-vdW": 1.68}, {"member": "Zn", "r²SCAN": 0.45, "PBEsol": 0.83, "RPBE": 0.44, "optB86b-vdW": 0.54}, {"member": "Ge", "r²SCAN": 0.38, "PBEsol": 0.46, "RPBE": 0.36, "optB86b-vdW": 0.35}, {"member": "Y", "r²SCAN": 0.06, "PBEsol": 0.61, "RPBE": 0.05, "optB86b-vdW": 0.17}, {"member": "Zr", "r²SCAN": 0.46, "PBEsol": 0.84, "RPBE": 0.43, "optB86b-vdW": 0.5}, {"member": "Nb", "r²SCAN": 1.99, "PBEsol": 2.29, "RPBE": 1.88, "optB86b-vdW": 1.98}, {"member": "Mo", "r²SCAN": 3.5, "PBEsol": 3.73, "RPBE": 3.27, "optB86b-vdW": 3.41}, {"member": "Ru", "r²SCAN": 3.33, "PBEsol": 4.12, "RPBE": 3.26, "optB86b-vdW": 3.69}, {"member": "Rh", "r²SCAN": 2.38, "PBEsol": 3.12, "RPBE": 2.23, "optB86b-vdW": 2.68}, {"member": "Ag", "r²SCAN": 1.84, "PBEsol": 2.32, "RPBE": 1.77, "optB86b-vdW": 1.96}, {"member": "Cd", "r²SCAN": 0.97, "PBEsol": 1.43, "RPBE": 1.03, "optB86b-vdW": 1.12}, {"member": "In", "r²SCAN": 0.43, "PBEsol": 0.85, "RPBE": 0.58, "optB86b-vdW": 0.62}, {"member": "Sn", "r²SCAN": 0.37, "PBEsol": 0.66, "RPBE": 0.42, "optB86b-vdW": 0.48}, {"member": "Sb", "r²SCAN": 0.75, "PBEsol": 0.95, "RPBE": 0.76, "optB86b-vdW": 0.82}, {"member": "La", "r²SCAN": 0.61, "PBEsol": 1.28, "RPBE": 0.56, "optB86b-vdW": 0.78}, {"member": "Hf", "r²SCAN": 0.28, "PBEsol": 0.6, "RPBE": 0.27, "optB86b-vdW": 0.29}, {"member": "Ta", "r²SCAN": 1.8, "PBEsol": 2.01, "RPBE": 1.66, "optB86b-vdW": 1.73}, {"member": "W", "r²SCAN": 3.67, "PBEsol": 3.79, "RPBE": 3.4, "optB86b-vdW": 3.49}, {"member": "Re", "r²SCAN": 4.3, "PBEsol": 4.71, "RPBE": 4.06, "optB86b-vdW": 4.32}, {"member": "Os", "r²SCAN": 4.17, "PBEsol": 4.77, "RPBE": 3.93, "optB86b-vdW": 4.31}, {"member": "Ir", "r²SCAN": 2.94, "PBEsol": 3.67, "RPBE": 2.77, "optB86b-vdW": 3.2}, {"member": "Pt", "r²SCAN": 1.75, "PBEsol": 2.53, "RPBE": 1.67, "optB86b-vdW": 2.09}, {"member": "Au", "r²SCAN": 1.8, "PBEsol": 2.27, "RPBE": 1.71, "optB86b-vdW": 1.91}, {"member": "Bi", "r²SCAN": 1.68, "PBEsol": 1.91, "RPBE": 1.63, "optB86b-vdW": 1.69}], "agreement": {"margin": 0.05, "all methods": {"on_each_member's_sign": {"agree": 36, "disagree": 1, "too_close_to_tell": 1}, "on_each_pair's_order": {"agree": 634, "disagree": 27, "too_close_to_tell": 42}}, "PBEsol against r²SCAN": {"on_each_member's_sign": {"agree": 37, "disagree": 1}, "on_each_pair's_order": {"agree": 645, "disagree": 23, "too_close_to_tell": 35}, "mean_difference": 0.494, "mean_absolute_difference_as_percent_of_the_mean_size": 31.8, "mean_absolute_difference_in_changes_between_members_as_percent_of_their_mean_size": 20.5}, "RPBE against r²SCAN": {"on_each_member's_sign": {"agree": 37, "disagree": 0, "too_close_to_tell": 1}, "on_each_pair's_order": {"agree": 663, "disagree": 4, "too_close_to_tell": 36}, "mean_difference": -0.0382, "mean_absolute_difference_as_percent_of_the_mean_size": 6.2, "mean_absolute_difference_in_changes_between_members_as_percent_of_their_mean_size": 9.5}, "optB86b-vdW against r²SCAN": {"on_each_member's_sign": {"agree": 38, "disagree": 0}, "on_each_pair's_order": {"agree": 652, "disagree": 10, "too_close_to_tell": 41}, "mean_difference": 0.141, "mean_absolute_difference_as_percent_of_the_mean_size": 10.4, "mean_absolute_difference_in_changes_between_members_as_percent_of_their_mean_size": 13.7}}}]}